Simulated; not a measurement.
{"formula": "RbCmS2", "space_group": "P6_3/mmc", "property": "magnetic ordering temperature, exchange couplings and magnons", "method": {"name": "r²SCAN+rVV10 fit to collinear orders' energies, with a classical Monte Carlo", "program": "The DFT code and UppASD 6.0.2", "known_error": "Our tests had too few crystals with such spins to give its error."}, "notes": ["These values belong to the calculated collinear order, which may well not be the real one, and another order would have others.", "The couplings are from the energies of collinear orders, with the relaxed crystal held. 11 runs were made, in cells of up to 32 atoms. The k-meshes have 12 to 72 points.", "The Curie–Weiss temperature is much rougher than an ordering temperature, and can have the wrong sign where couplings compete.", "With the same couplings, quantum spins S would have mean-field and Curie–Weiss temperatures (S + 1)/S times as large as these classical ones.", "The remaining notes are on the crystal's structure and ground state.", "Nearly all the compounds of Cm from which the hull is built are copies of like elements' compounds, so a missing competing phase is likelier than usual.", "The gap in r²SCAN+rVV10 is typically 20 to 30% too narrow, by our tests.", "With spin–orbit coupling a gap in r²SCAN+rVV10 is usually too narrow, so it needn't be nearer the real one than the gap without.", "r²SCAN+rVV10 can choose the wrong magnetic order, or give one to a crystal that really has none."], "caution": "Some of these results are doubtful; see the notes after them.", "values": {"neel_temperature_K": null}, "structure": {"cell": {"a": 4.126, "c": 15.268}, "sites": [["Rb", "2c", "1/3", "2/3", 0.25], ["Cm", "2a", 0, 0, 0], ["S", "4f", "1/3", "2/3", 0.5986]], "relaxed_in": "r²SCAN+rVV10", "starting_structure": "a guess, made by putting other elements into another crystal's structure, with its cell estimated from like compounds, by learned potentials and a fit to DFT's volumes"}, "ground_state": {"method": "r²SCAN+rVV10", "program": "dft", "energy_above_hull_meV_per_atom": 0, "magnetic_order": "antiferromagnetic"}, "notes_on_the_results": {"notes": ["Because of the f moments of Cm, none of the figures below is given as a value.", "They are fitted to E = −Σ J e·e over pairs of unit vectors, so a positive J favours parallel spins. There are 4 couplings, out to 8.3 Å, which take in those of longer bonds. The fit misses the energies by 0.01 meV per spin, where those energies span 9.8 meV per spin. The spins are Cm 7.0 μB, by the orders' net moments. Spin–orbit coupling is left out, and the functional describes the f moments of Cm badly, so what follows may be far from the truth.", "The chief couplings in meV, each with the first atom's number of such neighbours and how their spins lie: Cm–Cm −2.36 (6 at 4.13 Å, 67% opposed), −0.04 (6 at 7.15 Å, 67% opposed), −0.02 (2 at 7.63 Å, opposed), −0.05 (6 at 8.25 Å, parallel).", "All of one atom's couplings add up to: Cm +4.54 meV. In such a sum each counts as positive where it favours this order. In the model, parallel spins lie 9.7 meV per spin above this order, with the structure held.", "Cooled in UppASD, the model ends in a spiral or canted state, 1.2 meV per spin below this order. That gain is 35.2% of the cooled state's energy. In that state the Cm–Cm pairs at 4.13 Å that are parallel in this order have a mean cosine of −0.50, and the Cm–Cm pairs at 4.13 Å that are opposed in this order have a mean cosine of −0.50.", "In a classical Monte Carlo (UppASD) the cooled state orders at 9.2 K, against 27 K in mean field. That state isn't the collinear order that was calculated. In one direction its order has next to no stiffness, since its layers or chains are hardly coupled or since couplings cancel, and a lone layer or chain of such spins never quite orders. So the Monte Carlo's figure is only an estimate: the temperature at which the order spreads across the finite sample that was simulated, or across one of its layers. Whether and where the real crystal orders would depend on its anisotropy and on quantum fluctuations, which are left out. The Curie–Weiss temperature is −57 K for these classical spins."]}, "run_times": {"this_property": ["r²SCAN+rVV10 single point, 5 runs (spin-polarised): from 41 s (8 atoms, 72 k-points) to 98 s (16 atoms, 24 k-points) on 4 vCPUs (Intel Xeon), summing to 5.3 min.", "r²SCAN+rVV10 single point, 6 runs (32 atoms, 12 k-points, spin-polarised): 36 to 91 s each on 16 vCPUs (Intel Xeon), summing to 6.2 min.", "UppASD, classical Heisenberg Monte Carlo temperature scan with the model's ground state (4 spins and 40 couplings per cell, supercells of some thousands of spins): 33 s on 16 vCPUs (AMD EPYC).", "Together these used 2.2 vCPU-hours."]}}